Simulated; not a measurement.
{"series": "Wet etching by OH⁻, with 3 further water molecules: Si–SiH₃, with OH or F on the centre", "what_changes": "the number of F groups on the centre", "about": "These values are gathered from the members' own records, and the series may have further members that aren't given here. A pair of members is compared in the methods that have both. The methods disagree on it if two put it in opposite orders, each by more than any stated margin, and it's otherwise too close to tell if one is within that margin. Signs are counted likewise. A percentage is null where the mean size is within the margin. Agreement between methods doesn't show that they're right.", "quantities": [{"quantity": "the free-energy barrier at 25 °C, in kJ/mol, as the largest rise from the separate reactants, their complex or an intermediate", "methods_and_checks": ["Each cluster is a free molecule, whose name gives the bond that breaks after a dash, or as atoms 1 and 2 of its SMILES, and one step's rate isn't a film's etch rate. The functionals' values are def2-TZVPD single points by PySCF 2.15.1, in SMD water unless another continuum is named, on B3LYP-D4's structures, which a learned potential proposed, and with B3LYP-D4's vibrations. Any CCSD(T) is Psi4 1.11's DLPNO, with MP2's correction to the basis limit and ωB97M-V's solvation. The separate reactants are the cluster alone, and the etchant with its waters, each at 1 mol/L but for water, which is pure. Every method's barrier is along the path whose top is the lowest found by ωB97M-V, though it may start from a minimum beside that path, and every method's highest free energy is on that same path, which needn't be the lowest by the other methods. These calculations missed their check against measurements. ωB97M-V's barriers are 13 kJ/mol (17%) off on average for molecules in water, and order 49 of 53 clearly different pairs rightly, but its differences are about as far off as the measured ones are large. Against films' etch rates it's 27 kJ/mol (30%) off for Si, Ge and their compounds, and 44 (54%) too low for metals' oxides. It orders only 24 of 35 clear pairs of films rightly, and wrongly makes nitride faster than silica in dilute HF, and Ge slower than Si in H₂O₂.", "Water's own path also runs in such a bath, so a barrier above water's doesn't mean that this etchant slows the step."], "members": [{"member": "Si(OH)₃–SiH₃", "note": "Associative.", "ωB97M-V": 45.4, "PBE0-D3(BJ)": 53.9, "r²SCAN-D4": 49.3, "LC-ωPBE-D3(BJ)": 49.2, "CCSD(T)": 51.3, "ωB97M-V in C-PCM": 47.2}, {"member": "Si(OH)₂F–SiH₃", "note": "Associative.", "ωB97M-V": 47.0, "PBE0-D3(BJ)": 51.3, "r²SCAN-D4": 46.8, "LC-ωPBE-D3(BJ)": 49.2, "CCSD(T)": 51.2, "ωB97M-V in C-PCM": 38.9}, {"member": "Si(OH)F₂–SiH₃", "note": "Associative.", "ωB97M-V": 50.5, "PBE0-D3(BJ)": 50.1, "r²SCAN-D4": 49.7, "LC-ωPBE-D3(BJ)": 65.4, "CCSD(T)": 60.1, "ωB97M-V in C-PCM": 45.7}, {"member": "SiF₃–SiH₃", "note": "Associative.", "ωB97M-V": 72.4, "PBE0-D3(BJ)": 71.6, "r²SCAN-D4": 68.3, "LC-ωPBE-D3(BJ)": 91.6, "CCSD(T)": 76.0, "ωB97M-V in C-PCM": 67.6}], "agreement": {"margin": 4.0, "all methods": {"on_each_member's_sign": {"agree": 4, "disagree": 0}, "on_each_pair's_order": {"agree": 3, "disagree": 0, "too_close_to_tell": 3}}, "PBE0-D3(BJ) against ωB97M-V": {"on_each_member's_sign": {"agree": 4, "disagree": 0}, "on_each_pair's_order": {"agree": 3, "disagree": 0, "too_close_to_tell": 3}, "mean_difference": 2.9, "mean_absolute_difference_as_percent_of_the_mean_size": 6.5, "mean_absolute_difference_in_changes_between_members_as_percent_of_their_mean_size": 38.6}, "r²SCAN-D4 against ωB97M-V": {"on_each_member's_sign": {"agree": 4, "disagree": 0}, "on_each_pair's_order": {"agree": 3, "disagree": 0, "too_close_to_tell": 3}, "mean_difference": -0.3, "mean_absolute_difference_as_percent_of_the_mean_size": 4.2, "mean_absolute_difference_in_changes_between_members_as_percent_of_their_mean_size": 29.1}, "LC-ωPBE-D3(BJ) against ωB97M-V": {"on_each_member's_sign": {"agree": 4, "disagree": 0}, "on_each_pair's_order": {"agree": 4, "disagree": 0, "too_close_to_tell": 2}, "mean_difference": 10.0, "mean_absolute_difference_as_percent_of_the_mean_size": 18.6, "mean_absolute_difference_in_changes_between_members_as_percent_of_their_mean_size": 73.5}, "CCSD(T) against ωB97M-V": {"on_each_member's_sign": {"agree": 4, "disagree": 0}, "on_each_pair's_order": {"agree": 4, "disagree": 0, "too_close_to_tell": 2}, "mean_difference": 5.82, "mean_absolute_difference_as_percent_of_the_mean_size": 10.8, "mean_absolute_difference_in_changes_between_members_as_percent_of_their_mean_size": 23.3}, "ωB97M-V in C-PCM against ωB97M-V": {"on_each_member's_sign": {"agree": 4, "disagree": 0}, "on_each_pair's_order": {"agree": 3, "disagree": 0, "too_close_to_tell": 3}, "mean_difference": -3.98, "mean_absolute_difference_as_percent_of_the_mean_size": 9.1, "mean_absolute_difference_in_changes_between_members_as_percent_of_their_mean_size": 35.1}}}, {"quantity": "the path's highest free energy above the separate reactants at 25 °C, in kJ/mol", "methods_and_checks": ["Each cluster is a free molecule, whose name gives the bond that breaks after a dash, or as atoms 1 and 2 of its SMILES, and one step's rate isn't a film's etch rate. The functionals' values are def2-TZVPD single points by PySCF 2.15.1, in SMD water unless another continuum is named, on B3LYP-D4's structures, which a learned potential proposed, and with B3LYP-D4's vibrations. Any CCSD(T) is Psi4 1.11's DLPNO, with MP2's correction to the basis limit and ωB97M-V's solvation. The separate reactants are the cluster alone, and the etchant with its waters, each at 1 mol/L but for water, which is pure. Every method's barrier is along the path whose top is the lowest found by ωB97M-V, though it may start from a minimum beside that path, and every method's highest free energy is on that same path, which needn't be the lowest by the other methods. These calculations missed their check against measurements. ωB97M-V's barriers are 13 kJ/mol (17%) off on average for molecules in water, and order 49 of 53 clearly different pairs rightly, but its differences are about as far off as the measured ones are large. Against films' etch rates it's 27 kJ/mol (30%) off for Si, Ge and their compounds, and 44 (54%) too low for metals' oxides. It orders only 24 of 35 clear pairs of films rightly, and wrongly makes nitride faster than silica in dilute HF, and Ge slower than Si in H₂O₂.", "Water's own path also runs in such a bath, so a barrier above water's doesn't mean that this etchant slows the step."], "members": [{"member": "Si(OH)₃–SiH₃", "ωB97M-V": 31.3, "PBE0-D3(BJ)": 36.2, "r²SCAN-D4": 27.8, "LC-ωPBE-D3(BJ)": 40.4, "CCSD(T)": 37.2, "ωB97M-V in C-PCM": 26.9}, {"member": "Si(OH)₂F–SiH₃", "ωB97M-V": 24.0, "PBE0-D3(BJ)": 25.7, "r²SCAN-D4": 17.1, "LC-ωPBE-D3(BJ)": 31.7, "CCSD(T)": 28.8, "ωB97M-V in C-PCM": 12.7}, {"member": "Si(OH)F₂–SiH₃", "ωB97M-V": 18.6, "PBE0-D3(BJ)": 19.2, "r²SCAN-D4": 11.3, "LC-ωPBE-D3(BJ)": 24.0, "CCSD(T)": 25.8, "ωB97M-V in C-PCM": 9.0}, {"member": "SiF₃–SiH₃", "ωB97M-V": 41.1, "PBE0-D3(BJ)": 43.8, "r²SCAN-D4": 37.4, "LC-ωPBE-D3(BJ)": 45.7, "CCSD(T)": 45.8, "ωB97M-V in C-PCM": 44.5}], "agreement": {"margin": 4.0, "all methods": {"on_each_member's_sign": {"agree": 4, "disagree": 0}, "on_each_pair's_order": {"agree": 5, "disagree": 0, "too_close_to_tell": 1}}, "PBE0-D3(BJ) against ωB97M-V": {"on_each_member's_sign": {"agree": 4, "disagree": 0}, "on_each_pair's_order": {"agree": 6, "disagree": 0}, "mean_difference": 2.47, "mean_absolute_difference_as_percent_of_the_mean_size": 8.6, "mean_absolute_difference_in_changes_between_members_as_percent_of_their_mean_size": 18.6}, "r²SCAN-D4 against ωB97M-V": {"on_each_member's_sign": {"agree": 4, "disagree": 0}, "on_each_pair's_order": {"agree": 6, "disagree": 0}, "mean_difference": -5.35, "mean_absolute_difference_as_percent_of_the_mean_size": 18.6, "mean_absolute_difference_in_changes_between_members_as_percent_of_their_mean_size": 19.5}, "LC-ωPBE-D3(BJ) against ωB97M-V": {"on_each_member's_sign": {"agree": 4, "disagree": 0}, "on_each_pair's_order": {"agree": 6, "disagree": 0}, "mean_difference": 6.7, "mean_absolute_difference_as_percent_of_the_mean_size": 23.3, "mean_absolute_difference_in_changes_between_members_as_percent_of_their_mean_size": 21.1}, "CCSD(T) against ωB97M-V": {"on_each_member's_sign": {"agree": 4, "disagree": 0}, "on_each_pair's_order": {"agree": 5, "disagree": 0, "too_close_to_tell": 1}, "mean_difference": 5.65, "mean_absolute_difference_as_percent_of_the_mean_size": 19.7, "mean_absolute_difference_in_changes_between_members_as_percent_of_their_mean_size": 11.5}, "ωB97M-V in C-PCM against ωB97M-V": {"on_each_member's_sign": {"agree": 4, "disagree": 0}, "on_each_pair's_order": {"agree": 5, "disagree": 0, "too_close_to_tell": 1}, "mean_difference": -5.48, "mean_absolute_difference_as_percent_of_the_mean_size": 25.0, "mean_absolute_difference_in_changes_between_members_as_percent_of_their_mean_size": 65.9}}}]}